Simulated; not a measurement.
{"formula": "ZnS2O7", "space_group": "P-1", "property": "Bader charges", "method": {"name": "r²SCAN, with Bader's analysis of the density", "program": "our DFT code", "known_error": "In our tests on over 100 crystals, our DFT code's and VASP's mean charges of an element differed by 0.01 e in the median, and by about 0.3 e at most, in perchlorates, where our DFT code's match a calculation with all the electrons."}, "notes": ["Sites are numbered by element in the order of the structure's list, and are given only where an element's atoms differ by 0.05 e or more.", "A Bader charge is not an oxidation state: in a salt it's usually smaller, and in an alloy it also counts how the atoms share the space.", "Our own script averages the atoms' charges, and gives any maximum of the density on a bond between two like atoms of a non-metal or metalloid to those atoms.", "The remaining notes are on the crystal's structure and ground state.", "The gap in r²SCAN is typically 20 to 30% too narrow, by our tests."], "structure": {"cell": {"a": 4.872, "b": 7.019, "c": 8.162, "alpha": 93.37, "beta": 94.23, "gamma": 107.41}, "sites": [["Zn", "1a", 0, 0, 0], ["Zn", "1h", 0.5, 0.5, 0.5], ["S", "2i", 0.0259, 0.6528, 0.2732], ["S", "2i", 0.3626, 0.7445, 0.8147], ["O", "2i", 0.0977, 0.8241, 0.1778], ["O", "2i", 0.1425, 0.8444, 0.8191], ["O", "2i", 0.1228, 0.3228, 0.5833], ["O", "2i", 0.2654, 0.5736, 0.3048], ["O", "2i", 0.2092, 0.5135, 0.8567], ["O", "2i", 0.4131, 0.1934, 0.0498], ["O", "2i", 0.4609, 0.7342, 0.6521]], "relaxed_in": "r²SCAN", "starting_structure": "a guess, made by putting other elements into another crystal's structure, and relaxing or resizing it with learned potentials"}, "values": {"mean_charges_e": {"Zn": 1.54, "S": 4.02, "O": -1.37}, "charges_of_unlike_sites_e": {"O1": -1.39, "O2": -1.38, "O3": -1.38, "O4": -1.39, "O5": -1.28, "O6": -1.38, "O7": -1.38}, "mean_basin_volumes_Å3": {"Zn": 8.5, "S": 3.7, "O": 15.4}}, "ground_state": {"method": "r²SCAN", "program": "our DFT code", "energy_above_hull_meV_per_atom": 0, "magnetic_order": "none"}, "notes_on_the_results": {"notes": ["The basins leave out 6% of the cell, where the density is under 0.001 electrons per bohr³."]}, "run_times": {"this_property": ["Our DFT code, r²SCAN single point with Bader charges (20 atoms, 160 k-points): 15 s on 16 vCPUs (AMD EPYC)."]}}